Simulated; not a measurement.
{"material": "P-4m2 AlGaAs₂(100) [zincblende (110)] on P2₁/m In₆S₇(100)", "family": "junctions of semiconductors and insulators", "design": {"substrate": "In6S7", "film": "AlGaAs2", "fit": 1}, "method": "One abrupt interface between two stoichiometric slabs in vacuum, at 0 K, with the film strained to the substrate. Indices are on the axes of each space group's standard setting. Each crystal was relaxed beforehand in r²SCAN+rVV10 in VASP. The learned potential PET-MAD ranked its faces and endings, and with D3 chose the arrangement, and but for magnetic metals and some other magnets set the film's thinning and inner displacements and each slab's far face, which DFT holds as they are. r²SCAN+rVV10 in our DFT code (PAW, 480 eV, dipole correction) relaxed up to 6 Å on each side of the interface, and the same atoms of each slab alone, for up to three pairs of endings. The values are those of the pair with the highest work of separation less the cost of its two cuts, which is the potential's less what the bare slabs gain in DFT. Band edges are those of the unstrained bulk crystals in HSE06, plus any spin–orbit shift from r²SCAN in VASP, lined up by the atoms' potentials in each slab's middle, and followed to the interface along any field there.", "check_against_measurements": {"summary": "The valence offsets were compared with published measurements on 103 pairs, whatever face was measured, and the conduction offsets on 40, many of them derived from measured gaps. They were 0.91 and 0.93 eV off (root mean square). Half of the valence offsets were within 0.38 eV, but 19 missed by over 1 eV, and the worst by 3.9 eV. Sorted afterwards, those with a face that is said to be made neutral by a partly filled plane, or with a warning of a field, did no better than predicting no change, and those with a gap of over 6 eV were about 1.2 eV off. The work and the dipole are unchecked. About a fifth of the library was added after this comparison: most of its magnets, ordered alloys and semimetals, every crystal of over 24 atoms, and those with Pr, Nd or a noble gas.", "properties": {"valence offset": {"bar": "missed, with a mean error in a change of 0.92 eV, against a bar of 0.35 and 1.76 for predicting no change", "least_change_taken_as_resolved": "0.95 eV"}, "conduction offset": {"bar": "missed, with a mean error in a change of 0.70 eV, against a bar of 0.35 and 1.42 for predicting no change", "least_change_taken_as_resolved": "0.95 eV"}}}, "warnings": ["Under this face, AlGaAs₂'s ordered cell has planes with unlike shares of Ga and Al, where a random alloy's are alike. So its bare levels and the values belong to this ordering and ending, and needn't be the alloy's.", "Only those faces of In₆S₇ that have small cells were tried, so it may have one of lower energy.", "AlGaAs₂ is a small ordered cell, which stands for a crystal whose mixed atoms are usually disordered. Its gap and band edges may differ from a random one's by a few tenths of an eV.", "Nothing tests how far the two crystals would react in time, or whether this interface could be grown. Other faces, endings or oxygen contents can give very different values."], "caution": "Some of these results are doubtful; see the notes after them.", "substrate": {"formula": "In6S7", "space_group": "P2_1/m", "lattice_lengths_A": [9.13, 3.886, 17.212], "face": "(100)", "cells_in_the_ending": 1, "outer_planes_before_relaxing": "In, S₂ at 0.7 Å, In₂ at 1.7 Å, S₂ at 2.6 Å", "on_the_relaxed_bare_face": "each element's outermost atom lies at a depth of 0.0 Å for S and 0.6 Å for In", "hse06_gap_eV": 0.71, "r2scan_rvv10_gap_without_spin_orbit_coupling_eV": 0.34, "spin_orbit_coupling_included": true, "bare_ionisation_energy_eV": 5.24, "bare_electron_affinity_eV": 4.54}, "film": {"formula": "AlGaAs2", "space_group": "P-4m2", "lattice_lengths_A": [3.996, 3.996, 5.672], "face": "(100)", "cells_in_the_ending": 1, "outer_planes_before_relaxing": "AlAs, GaAs at 2.0 Å", "on_the_relaxed_bare_face": "each element's outermost atom lies at a depth of 0.0 Å for As, 0.7 Å for Al and 2.2 Å for Ga", "note": "The lattice lengths are the unstrained crystal's, and the bare levels the strained film's.", "hse06_gap_eV": 1.75, "r2scan_rvv10_gap_without_spin_orbit_coupling_eV": 1.46, "spin_orbit_coupling_included": true, "bare_ionisation_energy_eV": 5.38, "bare_electron_affinity_eV": 3.63}, "fit": "3 cells of AlGaAs₂(100) on 1 of In₆S₇(100), with [010] along [010], in 66.9 Å² and 150 atoms; the film is strained by +1.2% and −2.8% in the plane and +0.2% along its normal", "values": {"valence_offset_eV": -0.61, "conduction_offset_eV": 0.44, "work_of_separation_J_per_m2": 1.05, "shortest_distance_across_A": 2.24, "interface_dipole_eV": -0.47, "alignment": "straddling (type I), with the lower conduction edge in In₆S₇ and the higher valence edge in In₆S₇"}, "standard_errors": {}, "definitions": {"valence_offset_eV": "The film's valence edge less the substrate's.", "conduction_offset_eV": "The film's conduction edge less the substrate's.", "work_of_separation_J_per_m2": "The energy to part the interface into two relaxed slabs, with the film still strained.", "shortest_distance_across_A": "The shortest distance between an atom of the substrate and one of the film.", "interface_dipole_eV": "How far joining raises the film's levels against the substrate's, from where a common vacuum level puts them."}, "search": ["the learned potential PET-MAD, with D3's dispersion, relaxed 96 placings of 6 pairs of endings, and has a work of separation of 1.01 J/m² for this one", "In₆S₇ ends, before relaxing and in one cell of its face, in In, S₂ at 0.7 Å, In₂ at 1.7 Å, S₂ at 2.6 Å", "AlGaAs₂ ends, before relaxing and in one cell of its face, in AlAs, GaAs at 2.0 Å", "AlGaAs₂'s indices are on its ordered cell's axes, and its (100) is the (110) face of its parent zincblende"], "other_endings": ["in the same DFT with In₆S₇ ending in S, InS at 0.8 Å, In₂ at 1.9 Å, S₂ at 2.8 Å (the cut goes through a plane of InS₂, and leaves it partly filled, with S), which ranks 0.19 J/m² behind: valence offset −0.11 eV, conduction offset +0.93 eV, dipole −0.22 eV and work of separation 0.86 J/m², with a bare ionisation energy of 5.48 eV for In₆S₇ and Al–S nearest across (its joined cell's furthest atom, of S, moved 2.40 Å; less sure, for a rearranged joined cell)", "in the same DFT with In₆S₇ ending in InS₂, In₂ at 1.1 Å, S₂ at 2.0 Å, InS₂ at 2.7 Å, which ranks 0.21 J/m² behind: valence offset −0.10 eV, conduction offset +0.94 eV, dipole +0.36 eV and work of separation 0.90 J/m², with a bare ionisation energy of 4.91 eV for In₆S₇ and As–S nearest across (its joined cell's furthest atom, of S, moved 1.04 Å)"], "bonding": "shortest distance across 2.24 Å (Al–S, the film's atom first); contacts within 1.17 times their covalent radii and 0.7 Å of both atoms' shortest: Al–S 3.0 per nm² at 2.24–2.37 Å, As–In 6.0 per nm² at 2.62–2.87 Å, Al–In 1.5 per nm² at 2.68 Å", "structure": {"cell_A": [[3.886, 0.0, 0.0], [0.0, 17.212, 0.0], [0.0, 0.0, 64.0]], "symbols": "In S S In In S S In S S S In In In In S S S In S S In In S S In In S S In In S S In S S S In In In In S S S In S S In In S S In In S S In In S S In S S S In In In In S S S In S S In In S S In Ga As Al As Ga As Al As Ga As Al As Ga As Al As Ga As Al As Ga As Al As Ga As Al As Ga As Al As Ga As Al As Ga As Al As Ga As Al As Ga As Al As Ga As Al As Ga As Al As Ga As Al As Ga As Al As Ga As Al As Ga As Al As", "substrate_atoms": 78, "positions_from_the_learned_potential_A": [[2.75, 1.84, 7.36], [2.26, 5.09, 6.85], [2.96, 14.37, 7.47], [2.92, 12.34, 8.73], [0.33, 5.2, 8.32], [2.92, 9.79, 8.86], [1.03, 0.16, 9.23], [2.95, 15.68, 9.57], [3.18, 3.33, 9.84], [0.98, 12.49, 10.3], [0.86, 6.58, 10.33], [0.98, 9.93, 10.53], [0.98, 1.92, 11.19], [2.84, 5.45, 11.67], [2.92, 14.37, 12.04], [2.91, 0.89, 12.47], [2.91, 11.96, 12.9], [0.97, 4.01, 12.94], [0.97, 8.78, 13.06], [2.91, 7.22, 13.59], [0.97, 14.93, 13.62], [2.91, 2.61, 14.35], [0.97, 12.51, 14.6], [0.97, 9.98, 15.38], [0.97, 1.33, 15.57], [2.91, 16.22, 15.62], [0.97, 6.64, 16.17], [2.91, 4.32, 16.22], [2.91, 12.89, 16.4], [2.91, 10.36, 17.18], [0.97, 3.04, 17.44], [2.91, 7.93, 18.16], [0.97, 15.64, 18.2], [2.91, 14.09, 18.72], [2.91, 1.64, 18.85], [0.97, 10.9, 18.88], [0.97, 4.76, 19.31], [0.97, 8.52, 19.76], [0.97, 0.13, 20.15], [2.91, 3.64, 20.56], [2.91, 12.46, 20.96], [2.91, 16.22, 21.4], [2.91, 10.08, 21.83], [0.97, 2.12, 21.87], [0.97, 6.89, 21.99], [2.91, 5.34, 22.52], [0.97, 13.05, 22.55], [2.91, 0.73, 23.28], [0.97, 10.62, 23.53], [0.97, 8.09, 24.32], [0.97, 16.66, 24.5], [2.91, 14.34, 24.55], [0.97, 4.76, 25.1], [2.91, 2.43, 25.15], [2.91, 11.0, 25.33], [2.91, 8.47, 26.12], [0.97, 1.16, 26.37], [2.91, 6.05, 27.1], [0.97, 13.76, 27.13], [2.91, 12.2, 27.66], [2.91, 16.97, 27.78], [0.97, 9.02, 27.82], [0.99, 2.87, 28.25], [0.97, 6.6, 28.65], [0.79, 15.65, 29.2], [2.91, 1.68, 29.55], [3.24, 10.49, 29.73], [2.59, 14.38, 30.39], [3.15, 8.19, 30.89], [0.91, 0.47, 30.89], [1.11, 5.28, 31.06], [3.07, 3.65, 31.41], [1.29, 11.15, 31.15], [1.77, 14.26, 32.74], [1.23, 8.93, 32.39], [1.11, 6.46, 33.29], [3.67, 12.76, 33.22], [3.72, 2.18, 33.42], [1.63, 13.74, 56.43], [3.58, 1.07, 57.15], [3.58, 17.04, 55.02], [1.64, 15.59, 54.88], [1.64, 14.14, 52.89], [3.58, 1.19, 52.94], [3.58, 17.03, 50.91], [1.63, 15.58, 50.91], [1.63, 14.16, 48.91], [3.57, 1.22, 48.91], [3.58, 17.03, 46.91], [1.63, 15.58, 46.91], [1.63, 14.16, 44.91], [3.57, 1.22, 44.91], [3.58, 17.03, 42.91], [1.63, 15.58, 42.91], [1.63, 14.16, 40.91], [3.57, 1.22, 40.91], [3.59, 16.98, 38.98], [1.64, 15.56, 38.91], [1.63, 14.23, 36.87], [3.62, 1.21, 37.05], [3.55, 17.2, 34.98], [1.61, 15.77, 34.86], [1.63, 2.26, 56.43], [3.58, 6.8, 57.15], [3.58, 5.57, 55.02], [1.64, 4.11, 54.88], [1.64, 2.66, 52.89], [3.58, 6.93, 52.94], [3.58, 5.55, 50.91], [1.63, 4.1, 50.91], [1.63, 2.68, 48.91], [3.57, 6.96, 48.91], [3.58, 5.55, 46.91], [1.63, 4.1, 46.91], [1.63, 2.68, 44.91], [3.57, 6.96, 44.91], [3.58, 5.55, 42.91], [1.63, 4.1, 42.91], [1.63, 2.68, 40.91], [3.57, 6.96, 40.91], [3.56, 5.59, 38.87], [1.62, 4.14, 38.94], [1.68, 2.65, 37.03], [3.54, 6.9, 36.78], [3.64, 5.39, 34.82], [1.69, 3.79, 34.91], [1.63, 8.0, 56.43], [3.58, 12.54, 57.15], [3.58, 11.31, 55.02], [1.64, 9.85, 54.88], [1.64, 8.4, 52.89], [3.58, 12.67, 52.94], [3.58, 11.29, 50.91], [1.63, 9.84, 50.91], [1.63, 8.42, 48.91], [3.57, 12.69, 48.91], [3.58, 11.29, 46.91], [1.63, 9.84, 46.91], [1.63, 8.42, 44.91], [3.57, 12.69, 44.91], [3.58, 11.29, 42.91], [1.63, 9.84, 42.91], [1.63, 8.42, 40.91], [3.57, 12.69, 40.91], [3.57, 11.28, 38.91], [1.62, 9.81, 38.84], [1.6, 8.39, 36.79], [3.56, 12.77, 36.95], [3.59, 11.37, 34.99], [1.63, 9.92, 34.84]], "relaxed_positions_A": [[2.75, 1.84, 7.36], [2.26, 5.09, 6.85], [2.96, 14.37, 7.47], [2.92, 12.34, 8.73], [0.33, 5.2, 8.32], [2.92, 9.79, 8.86], [1.03, 0.16, 9.23], [2.95, 15.68, 9.57], [3.18, 3.33, 9.84], [0.98, 12.49, 10.3], [0.86, 6.58, 10.33], [0.98, 9.93, 10.53], [0.98, 1.92, 11.19], [2.84, 5.45, 11.67], [2.92, 14.37, 12.04], [2.91, 0.89, 12.47], [2.91, 11.96, 12.9], [0.97, 4.01, 12.94], [0.97, 8.78, 13.06], [2.91, 7.22, 13.59], [0.97, 14.93, 13.62], [2.91, 2.61, 14.35], [0.97, 12.51, 14.6], [0.97, 9.98, 15.38], [0.97, 1.33, 15.57], [2.91, 16.22, 15.62], [0.97, 6.64, 16.17], [2.91, 4.32, 16.22], [2.91, 12.89, 16.4], [2.91, 10.36, 17.18], [0.97, 3.04, 17.44], [2.91, 7.93, 18.16], [0.97, 15.64, 18.2], [2.91, 14.09, 18.72], [2.91, 1.64, 18.85], [0.97, 10.9, 18.88], [0.97, 4.76, 19.31], [0.97, 8.52, 19.76], [0.97, 0.13, 20.15], [2.91, 3.64, 20.56], [2.91, 12.46, 20.96], [2.91, 16.22, 21.4], [2.91, 10.08, 21.83], [0.97, 2.12, 21.87], [0.97, 6.89, 21.99], [2.91, 5.34, 22.52], [0.97, 13.05, 22.55], [2.91, 0.73, 23.28], [0.97, 10.62, 23.53], [0.97, 8.09, 24.32], [0.97, 16.66, 24.5], [2.91, 14.34, 24.55], [0.97, 4.76, 25.1], [2.91, 2.43, 25.15], [2.91, 11.0, 25.33], [2.91, 8.47, 26.12], [0.97, 1.16, 26.37], [2.91, 6.05, 27.1], [0.97, 13.76, 27.13], [2.91, 12.2, 27.66], [2.91, 16.97, 27.78], [0.97, 9.02, 27.82], [0.99, 2.86, 28.26], [0.97, 6.59, 28.64], [0.8, 15.62, 29.18], [2.91, 1.66, 29.56], [3.26, 10.47, 29.72], [2.61, 14.36, 30.38], [3.18, 8.15, 30.93], [0.93, 0.44, 30.86], [1.17, 5.28, 31.07], [3.12, 3.65, 31.43], [1.31, 11.14, 31.14], [1.73, 14.22, 32.72], [1.26, 8.93, 32.4], [1.25, 6.45, 33.35], [3.64, 12.74, 33.24], [3.52, 2.21, 33.5], [1.61, 13.72, 56.44], [3.55, 1.04, 57.16], [3.55, 17.02, 55.03], [1.61, 15.56, 54.9], [1.61, 14.12, 52.9], [3.55, 1.17, 52.95], [3.55, 17.01, 50.93], [1.61, 15.56, 50.93], [1.6, 14.14, 48.92], [3.55, 1.2, 48.92], [3.55, 17.01, 46.92], [1.61, 15.56, 46.92], [1.6, 14.14, 44.92], [3.55, 1.2, 44.92], [3.55, 17.01, 42.92], [1.61, 15.56, 42.92], [1.6, 14.14, 40.92], [3.55, 1.2, 40.92], [3.56, 16.96, 38.98], [1.61, 15.53, 38.92], [1.6, 14.21, 36.86], [3.57, 1.17, 37.06], [3.55, 17.17, 34.96], [1.61, 15.74, 34.85], [1.61, 2.24, 56.44], [3.55, 6.78, 57.16], [3.55, 5.55, 55.03], [1.61, 4.09, 54.9], [1.61, 2.64, 52.9], [3.55, 6.91, 52.95], [3.55, 5.53, 50.93], [1.61, 4.08, 50.93], [1.6, 2.66, 48.92], [3.55, 6.93, 48.92], [3.55, 5.53, 46.92], [1.61, 4.08, 46.92], [1.6, 2.66, 44.92], [3.55, 6.93, 44.92], [3.55, 5.53, 42.92], [1.61, 4.08, 42.92], [1.6, 2.66, 40.92], [3.55, 6.93, 40.92], [3.54, 5.56, 38.87], [1.6, 4.1, 38.94], [1.63, 2.61, 37.03], [3.51, 6.89, 36.77], [3.48, 5.45, 34.72], [1.57, 3.78, 34.91], [1.61, 7.98, 56.44], [3.55, 12.52, 57.16], [3.55, 11.28, 55.03], [1.61, 9.83, 54.9], [1.61, 8.38, 52.9], [3.55, 12.64, 52.95], [3.55, 11.27, 50.93], [1.61, 9.82, 50.93], [1.6, 8.4, 48.92], [3.55, 12.67, 48.92], [3.55, 11.27, 46.92], [1.61, 9.82, 46.92], [1.6, 8.4, 44.92], [3.55, 12.67, 44.92], [3.55, 11.27, 42.92], [1.61, 9.82, 42.92], [1.6, 8.4, 40.92], [3.55, 12.67, 40.92], [3.54, 11.26, 38.92], [1.6, 9.77, 38.86], [1.57, 8.37, 36.8], [3.54, 12.76, 36.97], [3.58, 11.36, 35.01], [1.63, 9.9, 34.86]], "largest_force_eV_per_A": 0.033}, "notes_on_the_results": {"warnings": ["The joined cell has rearranged, moving an atom of S in In₆S₇ by 2.4 Å, and another search could end elsewhere.", "Alone, the slab of In₆S₇ has rearranged, moving an atom of S by 1.4 Å. Its bare levels are that slab's, and the work is measured against it."]}, "run_times": ["structure search with the learned potential PET-MAD and D3 (150 atoms): 727 s on 16 vCPUs (AMD EPYC).", "r²SCAN+rVV10 potentials and edges of a bulk crystal in our DFT code, 2 runs (4 to 26 atoms): 7 to 20 s each on 16 vCPUs (AMD EPYC, Intel Xeon).", "HSE06 band edges of a bulk crystal in our DFT code (26 atoms): 10 s on 60 vCPUs (AMD EPYC).", "HSE06 band edges of a bulk crystal in our DFT code (4 atoms): 9 s on 16 vCPUs (AMD EPYC).", "r²SCAN+rVV10 relaxation of a slab in our DFT code, 7 runs (72 to 150 atoms): 109 to 1,061 s each on 16 vCPUs (Intel Xeon).", "r²SCAN+rVV10 single point of a slab in our DFT code, 7 runs (72 to 150 atoms): 87 to 970 s each on 16 vCPUs (AMD EPYC, Intel Xeon)."]}